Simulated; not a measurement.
{"material": "amorphous Si₄₅Mg₄₄Ta₆La₅ oxide", "family": "silicate, aluminate and oxynitride glasses", "design": {"Al": 0, "Mg": 44, "Sr": 0, "La": 5, "Y": 0, "Sc": 0, "Ta": 6, "Ti": 0, "nitrogen": 0}, "nominal_atomic_percent": {"Si": 17.54, "Mg": 17.15, "Ta": 2.34, "La": 1.95, "O": 61.01}, "method": "One small cell of this glass, which a learned potential quenched from the melt. r²SCAN in the DFT code relaxed the atoms without spin, in a cell whose volume the potential had set, and HSE06 was run on the result. A gap lies between a cell's highest filled and lowest empty levels at Γ, so tail and defect states count. The formation energy is from the elements' crystals and O₂ and N₂ molecules, with no correction. The quench is many orders of magnitude faster than any real melt's, and the glass has no hydrogen or pores, so a deposited film may be denser or lighter. This composition may crystallise or unmix when it is really melted.", "check_against_measurements": "None of these values has been checked against measurements.", "atoms_in_the_cell": {"La": 2, "Mg": 14, "O": 50, "Si": 14, "Ta": 2}, "shows_crystalline_order": false, "formation_energy_ev_per_atom": -2.986, "r2scan_gap_ev": 4.234, "hse06_gap_ev": 5.434, "relaxation": {"converged": true, "steps": 8, "energy_change_ev": -0.127, "largest_force_left_ev_per_angstrom": 0.021}, "structure_from_the_learned_potential": {"cubic_cell_side_angstrom": 10.221, "positions_angstrom": {"La": [[4.702, 6.774, 3.373], [5.28, 2.606, 8.141]], "Mg": [[8.378, 5.824, 2.919], [7.075, 7.364, 0.489], [10.08, 5.407, 5.765], [0.859, 9.536, 6.503], [5.664, 6.368, 7.467], [7.33, 9.331, 2.96], [8.551, 8.238, 6.607], [3.607, 1.152, 5.505], [0.347, 4.369, 0.384], [2.011, 9.361, 1.522], [3.86, 9.515, 7.877], [2.746, 6.995, 10.212], [8.606, 1.409, 6.291], [6.454, 4.317, 1.292]], "O": [[10.109, 5.495, 1.916], [9.026, 4.61, 9.237], [1.418, 3.402, 7.797], [6.58, 7.99, 6.703], [0.909, 0.956, 1.619], [8.228, 5.334, 4.881], [6.574, 6.165, 1.958], [3.872, 4.325, 8.483], [9.248, 1.586, 3.539], [6.51, 4.55, 6.873], [4.874, 0.056, 9.408], [1.146, 1.236, 9.286], [4.507, 2.165, 3.886], [9.358, 2.438, 0.133], [9.06, 7.287, 9.827], [7.616, 10.075, 5.691], [9.4, 9.931, 0.1], [4.476, 0.517, 1.813], [2.49, 8.548, 6.607], [8.761, 7.885, 3.076], [0.298, 1.225, 6.727], [7.542, 2.798, 5.031], [9.93, 8.626, 5.296], [1.178, 8.71, 3.058], [2.023, 5.804, 7.028], [4.241, 6.635, 5.774], [0.606, 3.815, 4.349], [4.142, 3.06, 6.075], [8.035, 2.288, 7.919], [5.011, 3.143, 1.587], [9.868, 8.937, 7.953], [0.611, 6.472, 4.265], [1.294, 8.411, 10.089], [7.907, 3.749, 2.529], [6.822, 3.353, 9.874], [5.712, 4.534, 4.381], [4.979, 10.17, 6.307], [3.878, 7.295, 8.306], [6.412, 9.063, 1.143], [6.942, 6.303, 9.035], [1.448, 3.461, 1.959], [2.038, 1.246, 4.329], [1.71, 5.341, 9.603], [5.89, 8.74, 4.185], [3.804, 8.482, 0.944], [9.101, 6.355, 7.265], [2.707, 6.268, 2.012], [6.748, 1.357, 2.839], [2.83, 1.057, 7.387], [3.22, 4.623, 3.956]], "Si": [[1.416, 1.766, 7.757], [5.161, 1.829, 2.426], [6.201, 9.252, 5.727], [8.518, 6.115, 8.727], [10.037, 8.62, 9.506], [3.103, 7.074, 6.839], [0.004, 8.016, 3.847], [4.313, 3.658, 4.611], [7.869, 2.437, 3.424], [0.063, 1.073, 0.242], [8.265, 3.103, 9.26], [2.334, 4.698, 8.26], [7.049, 4.384, 5.386], [4.941, 9.625, 0.666]], "Ta": [[1.465, 5.217, 2.959], [0.871, 2.174, 3.324]]}}, "structure_relaxed_by_dft": {"cubic_cell_side_angstrom": 10.221, "positions_angstrom": {"La": [[4.687, 6.79, 3.384], [5.259, 2.626, 8.145]], "Mg": [[8.391, 5.81, 2.913], [7.122, 7.387, 0.517], [10.063, 5.42, 5.759], [0.86, 9.497, 6.478], [5.686, 6.394, 7.462], [7.327, 9.34, 2.975], [8.555, 8.24, 6.618], [3.611, 1.17, 5.501], [0.375, 4.319, 0.379], [2.01, 9.369, 1.54], [3.861, 9.528, 7.871], [2.731, 6.999, 10.21], [8.625, 1.415, 6.269], [6.472, 4.299, 1.275]], "O": [[10.127, 5.471, 1.888], [9.045, 4.628, 9.263], [1.395, 3.39, 7.804], [6.584, 8.016, 6.717], [0.889, 0.952, 1.604], [8.202, 5.367, 4.874], [6.59, 6.154, 1.947], [3.855, 4.316, 8.501], [9.221, 1.546, 3.578], [6.502, 4.56, 6.882], [4.836, 0.012, 9.436], [1.109, 1.208, 9.237], [4.474, 2.189, 3.869], [9.391, 2.463, 0.152], [9.065, 7.299, 9.833], [7.62, 10.088, 5.685], [9.377, 9.939, 0.079], [4.452, 0.525, 1.821], [2.496, 8.533, 6.633], [8.788, 7.891, 3.023], [0.332, 1.206, 6.66], [7.541, 2.816, 5.044], [9.913, 8.598, 5.278], [1.221, 8.715, 3.089], [2.031, 5.793, 7.013], [4.26, 6.658, 5.807], [0.568, 3.784, 4.344], [4.132, 3.068, 6.071], [8.153, 2.305, 7.912], [5.016, 3.148, 1.558], [9.89, 8.928, 7.951], [0.583, 6.451, 4.228], [1.297, 8.425, 10.114], [7.916, 3.735, 2.538], [6.847, 3.346, 9.848], [5.701, 4.549, 4.379], [4.985, 10.186, 6.306], [3.881, 7.263, 8.336], [6.4, 9.061, 1.17], [6.944, 6.319, 9.057], [1.497, 3.448, 1.976], [2.015, 1.24, 4.297], [1.703, 5.335, 9.593], [5.89, 8.739, 4.197], [3.8, 8.461, 1.009], [9.097, 6.344, 7.274], [2.683, 6.248, 1.992], [6.726, 1.359, 2.855], [2.848, 1.079, 7.387], [3.193, 4.642, 3.972]], "Si": [[1.415, 1.755, 7.723], [5.145, 1.85, 2.417], [6.209, 9.268, 5.735], [8.519, 6.121, 8.738], [10.041, 8.628, 9.509], [3.116, 7.065, 6.872], [0.012, 8.02, 3.817], [4.303, 3.679, 4.613], [7.856, 2.43, 3.436], [0.053, 1.065, 0.22], [8.303, 3.118, 9.256], [2.315, 4.69, 8.246], [7.03, 4.4, 5.388], [4.924, 9.609, 0.7]], "Ta": [[1.457, 5.208, 2.943], [0.84, 2.174, 3.318]]}}, "run_times": ["a learned potential's quench at 7 K/ps in LAMMPS, 4 melts to a run, 4 runs (400 to 403 atoms): 3,903 to 4,149 s each on 4 vCPUs (AMD EPYC).", "a learned potential's quench of 6 small cells in LAMMPS (82 atoms): 211 s on 4 vCPUs (AMD EPYC).", "r²SCAN relaxation, 6 runs (79 to 82 atoms): 34 to 88 s each on 16 vCPUs (Intel Xeon).", "r²SCAN single point, 6 runs (79 to 82 atoms): 7 to 18 s each on 16 vCPUs (Intel Xeon).", "HSE06 single point, 6 runs (79 to 82 atoms): 14 to 26 s each on 16 vCPUs (AMD EPYC, Intel Xeon)."]}